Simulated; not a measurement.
{"formula": "Rb6ZnS4", "space_group": "P6_3mc", "property": "band gap", "method": {"name": "HSE06, without phonons or spin–orbit coupling, but for the values that name the coupling", "program": "dft", "known_error": "In our tests on 150 semiconductors to which it gave 1 to 4 eV, HSE06 missed the measured gap by 0.3 eV on average, and was up to about 1 eV too narrow in ionic ones."}, "notes": ["Coordinates of k are in the reciprocal axes of the conventional cell."], "values": {"band_gap_eV": 2.75, "gap_type": "direct", "valence_top_at": "Γ", "conduction_bottom_at": "Γ", "least_direct_gap_eV": 2.75, "band_gap_with_spin_orbit_eV": 2.74}, "structure": {"cell": {"a": 10.103, "c": 7.899}, "sites": [["Rb", "6c", 0.1466, 0.8534, 0], ["Rb", "6c", 0.472, 0.528, 0.3168], ["Zn", "2b", "1/3", "2/3", 0.7036], ["S", "2b", "1/3", "2/3", 0.01], ["S", "6c", 0.2015, 0.7985, 0.6089]], "relaxed_in": "r²SCAN+rVV10", "starting_structure": "a guess, made by putting other elements into another crystal's structure, and relaxing or resizing it with learned potentials"}, "ground_state": {"method": "r²SCAN+rVV10", "program": "dft", "energy_above_hull_meV_per_atom": 0, "band_gap_eV": 2.05, "magnetic_order": "none"}, "notes_on_the_results": {"notes": ["The valence bands are as high at a point near k = (0.17, 0, 0), to within 0.01 eV.", "The gap with spin–orbit coupling is HSE06's, less the 0.01 eV that the coupling takes from the gap in r²SCAN on this structure."]}, "run_times": {"this_property": ["HSE06 single point with band energies (22 atoms, 3×3×3 k-mesh, bands at 5 k-points): 71 s on 32 vCPUs (Intel Xeon).", "r²SCAN single point, 2 runs (22 atoms): 24 s (3×3×3 k-mesh) and 50 s (80 k-points) on 4 vCPUs (Intel Xeon).", "r²SCAN single point with band energies, 2 runs (22 atoms, 3×3×3 k-mesh): 7 s (bands at 13 k-points) and 23 s (bands at 24 k-points) on 16 vCPUs (AMD EPYC).", "r²SCAN+SOC single point with band energies (22 atoms, 3×3×3 k-mesh, with a search for the band edges over many further k-points): 53 s on 16 vCPUs (AMD EPYC).", "Together these used 65 vCPU-minutes.", "Of these, the runs added for a study of the band edges with spin–orbit coupling (methods run: r²SCAN, r²SCAN+SOC) used 27 vCPU-minutes.", "A calculation may also rest on runs that weren't added for it."]}}